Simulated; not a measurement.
{"series": "Thermal ALD from Ir(acac)3 and H2O", "what_changes": "the film or its face", "about": "These values are gathered from the members' own records, and the series may have further members that aren't given here. A pair of members is compared in the methods that have both. The methods disagree on it if two put it in opposite orders, each by more than any stated margin, and it's otherwise too close to tell if one is within that margin. Signs are counted likewise. A percentage is null where the mean size is within the margin. Agreement between methods doesn't show that they're right.", "quantities": [{"quantity": "the lowest temperature at which the film grows, limited or not, in K", "methods_and_checks": ["Our own mean-field simulations of thermal ALD on one face of the film, every 25 °C from 50 to 650 °C, with rate constants from plane-wave DFT: rev-vdW-DF2's structures and vibrations, and each functional's single points. Doses are 10 Pa of the precursor for 2 s and 100 Pa of each co-reactant for 10 s. optB88-vdW is close kin to rev-vdW-DF2, and RPBE has no dispersion, which can give a molecule a false barrier to landing. The model has only the film's own surface and buries free carbon only where a quantity says so, so it can miss the decomposition that ends a real window. It assumes that by-products never return, so that an uphill cycle can run, that a dose of Si or B limits itself, and that just one layer of a compound film can react in a cycle, and mixes freely. It also assumes that H and a co-reactant's own species don't crowd the precursor's, though in DFT's layers they do. Many windows rest on that, so a note gives rev-vdW-DF2's value with shared crowding where it differs. Each cycle has its own list of steps, whose choice can change a carbon-bearing precursor's growth hundreds of times, and decide whether there is any. A full layer can jam, since a step's products need their whole size in it, which can give a false lack of growth. Growth can be very sensitive to those sizes: making one residue 7% smaller cut one cycle's a hundredfold, and giving fragments that differ only in H their own sizes, in place of one, moved some onsets by over 200 K, in several functionals alike. Growth counts as the film's where it's near its composition, the precursor doesn't go on depositing with its residues, and no one foreign solid stays favoured, with over one atom a nm² of its foreign elements on the face, through all the doses (in unlimited growth, the precursor's) of the last cycle, or of most of the last ones where they swing. One usually is after some dose, so a real film may be impure. Growth doesn't count as self-limited where a longer dose of the precursor, or of a co-reactant with Al or Zn, was found to raise the deposit steeply, to several layers. All four functionals put every checked deposition from a halide, a carbonyl or RuO4 too far uphill, by about half of its enthalpy's mean size, so a lack of growth, or etching, may be false even where they agree. This model missed our pass mark against published processes (70% of each outcome right, and temperatures within 50 K, better than guessing their median and 75% in order). So did an earlier version, whose cases guided its changes. It ran at its own doses, on flat faces, and is fitted to no case, but wasn't built blind to any. Growth counted, self-limited or not, at any temperature that the paper tried, unless one foreign solid stayed favoured. The figures are rev-vdW-DF2's. Its new cases are too few for a pass. Of 6 processes that grew the metal, it grew it in 3, but all of those are just old cases with one more dose. In 6 that grew an oxide or a nitride, it grew no metal, but nothing else either. For 7 precursors, its temperatures of decomposition were a mean 219 K from the published ones (42% of the absolute temperature; +162 K with its sign), or 120 K (23%; +40 K) if their carbon can become graphite, against 85 K for guessing their median. Many of the published ones are only upper bounds, and one is disputed. On the old cases, which are no test of the changes, it grew the metal in 19 of the 24 that did (RPBE in 4, and rev-vdW-DF2 in 2 if every adsorbate crowds every other), and wrongly in 3 of the 11 that didn't. It was off by 78 K (16%; +58 K) in 18 lowest reported temperatures of growth, against 47 K for guessing, and by 267 K (50%; +255 K) in 8 of decomposition, or 126 K (24%; +37 K) with graphite, against 86 K. Temperatures outside 50 to 650 °C count as those ends, and without graphite 9 of the 15 precursors didn't decompose below 650 °C. Most of the processes that grew the metal burn the ligands of Ru, Rh or Ir, and none confirms the model's growth from a chloride, or of a silicide or an aluminide. The model also missed our pass mark on published processes for Co, Cu, Ni, Pt, W and four nitrides, with no silicide or aluminide among them. They were listed beforehand, but the model was then changed after runs on closely related cycles, and a few weren't calculated. In rev-vdW-DF2 it grew the metal in 13 of 15 that did (7 if every adsorbate crowds every other, and 4 in RPBE), though two of those were only a Cu precursor's own decomposition. The count stayed at 13 until more of nitrogen's steps were added, which made it 14, but that came after these results had been seen, so the gain is no test. It grew the metal in just 2 of 12 more that had been set aside as poorer tests. It grew a conducting nitride in 2 of 10 that did, and only from 450 °C. Of 28 that gave an oxide, another nitride or nothing, it wrongly grew the conductor in 11 (4 with that crowding), and nothing in 14. With O₂ or O₃ as the only co-reactant, all 12 processes of Co, Cu, Ni and W really gave oxides, but it gave the metal in 7. It was off by a mean 122 K (23% of the absolute temperature; +89 K with its sign) in 11 lowest reported temperatures of growth, most of all on the nitrides, against 79 K for guessing their median. In 11 temperatures of decomposition, many only bounds and none on Cu or Ni, it was off by 264 K (51%; +264 K), or 135 K (26%; +84 K) with graphite, against 66 K. Those figures count as 650 °C the 2 that didn't grow below that, and the 7 that didn't decompose (1 with graphite)."], "members": [{"member": "Ir(100)", "note": "None up to 923 K in RPBE. With shared crowding, 498 K. At 275 °C rev-vdW-DF2 favours solid C after Ir(acac)3, by 0.30 eV an atom. The model keeps such atoms on top, for another dose to remove, so a real film may be less pure, or that solid. The precursor's carbon has no sink in the model's main runs, so any that stays shuts the face, and limits the growth by assumption. A lack of deposition by the precursor alone, or a window's upper end, is therefore no sign that it's stable. In the other limit, if its carbon can also become graphite with no barrier, which may be too easy, the precursor alone first goes on depositing at 250 °C in rev-vdW-DF2. Only bare C atoms and chains become graphite, so any other fragments can jam the face, and delay that by over 100 K. Near or below the simulated amounts of C*, DFT's layers rebuild the face or react, so their saturation is unsure, and a real face may go on reacting.", "rev-vdW-DF2": 423.0, "r²SCAN+rVV10": 423.0, "optB88-vdW": 423.0}, {"member": "Ir(111)", "note": "None up to 923 K in RPBE. With shared crowding, 548 K. The cycles already deposit from 423 K in rev-vdW-DF2 (solid C), 448 K in r²SCAN+rVV10 (solid C) and 423 K in optB88-vdW (solid C), and only the favouring of that solid keeps this from counting. How much of it would form wasn't calculated. At 325 °C rev-vdW-DF2 favours solid C after Ir(acac)3, by 0.85 eV an atom. The model keeps such atoms on top, for another dose to remove, so a real film may be less pure, or that solid. The precursor's carbon has no sink in the model's main runs, so any that stays shuts the face, and limits the growth by assumption. A lack of deposition by the precursor alone, or a window's upper end, is therefore no sign that it's stable. In the other limit, if its carbon can also become graphite with no barrier, which may be too easy, the precursor alone first goes on depositing at 225 °C in rev-vdW-DF2. Only bare C atoms and chains become graphite, so any other fragments can jam the face, and delay that by over 100 K.", "rev-vdW-DF2": 498.0, "r²SCAN+rVV10": 498.0, "optB88-vdW": 498.0}, {"member": "Ir(211)", "note": "None up to 923 K in RPBE. With shared crowding, 548 K. The cycles already deposit from 473 K in rev-vdW-DF2 (solid C), 473 K in r²SCAN+rVV10 (solid C) and 473 K in optB88-vdW (solid C), and only the favouring of that solid keeps this from counting. How much of it would form wasn't calculated. At 325 °C rev-vdW-DF2 favours solid C after Ir(acac)3, by 0.64 eV an atom. The model keeps such atoms on top, for another dose to remove, so a real film may be less pure, or that solid. In the model all sites are alike, and each fragment and top has the best place that was found, so on this face every site can act as the step's edge, and the terraces have no paths of their own. The precursor's carbon has no sink in the model's main runs, so any that stays shuts the face, and limits the growth by assumption. A lack of deposition by the precursor alone, or a window's upper end, is therefore no sign that it's stable. In the other limit, if its carbon can also become graphite with no barrier, which may be too easy, the precursor alone first goes on depositing at 250 °C in rev-vdW-DF2. Only bare C atoms and chains become graphite, so any other fragments can jam the face, and delay that by over 100 K.", "rev-vdW-DF2": 498.0, "r²SCAN+rVV10": 523.0, "optB88-vdW": 498.0}], "agreement": {"margin": 25.0, "all methods": {"on_each_member's_sign": {"agree": 3, "disagree": 0}, "on_each_pair's_order": {"agree": 2, "disagree": 0, "too_close_to_tell": 1}}, "r²SCAN+rVV10 against rev-vdW-DF2": {"on_each_member's_sign": {"agree": 3, "disagree": 0}, "on_each_pair's_order": {"agree": 2, "disagree": 0, "too_close_to_tell": 1}, "mean_difference": 8.33, "mean_absolute_difference_as_percent_of_the_mean_size": 1.8, "mean_absolute_difference_in_changes_between_members_as_percent_of_their_mean_size": 33.3}, "optB88-vdW against rev-vdW-DF2": {"on_each_member's_sign": {"agree": 3, "disagree": 0}, "on_each_pair's_order": {"agree": 2, "disagree": 0, "too_close_to_tell": 1}, "mean_difference": 0.0, "mean_absolute_difference_as_percent_of_the_mean_size": 0.0, "mean_absolute_difference_in_changes_between_members_as_percent_of_their_mean_size": 0.0}}}, {"quantity": "the lowest temperature at which one dose of the precursor by itself leaves a C atom a nm² in broken ligands, in K", "methods_and_checks": ["Our own mean-field simulations of thermal ALD on one face of the film, every 25 °C from 50 to 650 °C, with rate constants from plane-wave DFT: rev-vdW-DF2's structures and vibrations, and each functional's single points. Doses are 10 Pa of the precursor for 2 s and 100 Pa of each co-reactant for 10 s. optB88-vdW is close kin to rev-vdW-DF2, and RPBE has no dispersion, which can give a molecule a false barrier to landing. The model has only the film's own surface and buries free carbon only where a quantity says so, so it can miss the decomposition that ends a real window. It assumes that by-products never return, so that an uphill cycle can run, that a dose of Si or B limits itself, and that just one layer of a compound film can react in a cycle, and mixes freely. It also assumes that H and a co-reactant's own species don't crowd the precursor's, though in DFT's layers they do. Many windows rest on that, so a note gives rev-vdW-DF2's value with shared crowding where it differs. Each cycle has its own list of steps, whose choice can change a carbon-bearing precursor's growth hundreds of times, and decide whether there is any. A full layer can jam, since a step's products need their whole size in it, which can give a false lack of growth. Growth can be very sensitive to those sizes: making one residue 7% smaller cut one cycle's a hundredfold, and giving fragments that differ only in H their own sizes, in place of one, moved some onsets by over 200 K, in several functionals alike. Growth counts as the film's where it's near its composition, the precursor doesn't go on depositing with its residues, and no one foreign solid stays favoured, with over one atom a nm² of its foreign elements on the face, through all the doses (in unlimited growth, the precursor's) of the last cycle, or of most of the last ones where they swing. One usually is after some dose, so a real film may be impure. Growth doesn't count as self-limited where a longer dose of the precursor, or of a co-reactant with Al or Zn, was found to raise the deposit steeply, to several layers. All four functionals put every checked deposition from a halide, a carbonyl or RuO4 too far uphill, by about half of its enthalpy's mean size, so a lack of growth, or etching, may be false even where they agree. This model missed our pass mark against published processes (70% of each outcome right, and temperatures within 50 K, better than guessing their median and 75% in order). So did an earlier version, whose cases guided its changes. It ran at its own doses, on flat faces, and is fitted to no case, but wasn't built blind to any. Growth counted, self-limited or not, at any temperature that the paper tried, unless one foreign solid stayed favoured. The figures are rev-vdW-DF2's. Its new cases are too few for a pass. Of 6 processes that grew the metal, it grew it in 3, but all of those are just old cases with one more dose. In 6 that grew an oxide or a nitride, it grew no metal, but nothing else either. For 7 precursors, its temperatures of decomposition were a mean 219 K from the published ones (42% of the absolute temperature; +162 K with its sign), or 120 K (23%; +40 K) if their carbon can become graphite, against 85 K for guessing their median. Many of the published ones are only upper bounds, and one is disputed. On the old cases, which are no test of the changes, it grew the metal in 19 of the 24 that did (RPBE in 4, and rev-vdW-DF2 in 2 if every adsorbate crowds every other), and wrongly in 3 of the 11 that didn't. It was off by 78 K (16%; +58 K) in 18 lowest reported temperatures of growth, against 47 K for guessing, and by 267 K (50%; +255 K) in 8 of decomposition, or 126 K (24%; +37 K) with graphite, against 86 K. Temperatures outside 50 to 650 °C count as those ends, and without graphite 9 of the 15 precursors didn't decompose below 650 °C. Most of the processes that grew the metal burn the ligands of Ru, Rh or Ir, and none confirms the model's growth from a chloride, or of a silicide or an aluminide. The model also missed our pass mark on published processes for Co, Cu, Ni, Pt, W and four nitrides, with no silicide or aluminide among them. They were listed beforehand, but the model was then changed after runs on closely related cycles, and a few weren't calculated. In rev-vdW-DF2 it grew the metal in 13 of 15 that did (7 if every adsorbate crowds every other, and 4 in RPBE), though two of those were only a Cu precursor's own decomposition. The count stayed at 13 until more of nitrogen's steps were added, which made it 14, but that came after these results had been seen, so the gain is no test. It grew the metal in just 2 of 12 more that had been set aside as poorer tests. It grew a conducting nitride in 2 of 10 that did, and only from 450 °C. Of 28 that gave an oxide, another nitride or nothing, it wrongly grew the conductor in 11 (4 with that crowding), and nothing in 14. With O₂ or O₃ as the only co-reactant, all 12 processes of Co, Cu, Ni and W really gave oxides, but it gave the metal in 7. It was off by a mean 122 K (23% of the absolute temperature; +89 K with its sign) in 11 lowest reported temperatures of growth, most of all on the nitrides, against 79 K for guessing their median. In 11 temperatures of decomposition, many only bounds and none on Cu or Ni, it was off by 264 K (51%; +264 K), or 135 K (26%; +84 K) with graphite, against 66 K. Those figures count as 650 °C the 2 that didn't grow below that, and the 7 that didn't decompose (1 with graphite)."], "members": [{"member": "Ir(100)", "note": "None up to 923 K in RPBE. Perhaps lower in rev-vdW-DF2, r²SCAN+rVV10 and optB88-vdW. The precursor's carbon has no sink in the model's main runs, so any that stays shuts the face, and limits the growth by assumption. A lack of deposition by the precursor alone, or a window's upper end, is therefore no sign that it's stable. In the other limit, if its carbon can also become graphite with no barrier, which may be too easy, the precursor alone first goes on depositing at 250 °C in rev-vdW-DF2. Only bare C atoms and chains become graphite, so any other fragments can jam the face, and delay that by over 100 K. Near or below the simulated amounts of C*, DFT's layers rebuild the face or react, so their saturation is unsure, and a real face may go on reacting.", "rev-vdW-DF2": 323.0, "r²SCAN+rVV10": 323.0, "optB88-vdW": 323.0}, {"member": "Ir(111)", "note": "None up to 923 K in RPBE. Perhaps lower in rev-vdW-DF2, r²SCAN+rVV10 and optB88-vdW. The precursor's carbon has no sink in the model's main runs, so any that stays shuts the face, and limits the growth by assumption. A lack of deposition by the precursor alone, or a window's upper end, is therefore no sign that it's stable. In the other limit, if its carbon can also become graphite with no barrier, which may be too easy, the precursor alone first goes on depositing at 225 °C in rev-vdW-DF2. Only bare C atoms and chains become graphite, so any other fragments can jam the face, and delay that by over 100 K.", "rev-vdW-DF2": 323.0, "r²SCAN+rVV10": 323.0, "optB88-vdW": 323.0}, {"member": "Ir(211)", "note": "None up to 923 K in RPBE. Perhaps lower in rev-vdW-DF2, r²SCAN+rVV10 and optB88-vdW. In the model all sites are alike, and each fragment and top has the best place that was found, so on this face every site can act as the step's edge, and the terraces have no paths of their own. The precursor's carbon has no sink in the model's main runs, so any that stays shuts the face, and limits the growth by assumption. A lack of deposition by the precursor alone, or a window's upper end, is therefore no sign that it's stable. In the other limit, if its carbon can also become graphite with no barrier, which may be too easy, the precursor alone first goes on depositing at 250 °C in rev-vdW-DF2. Only bare C atoms and chains become graphite, so any other fragments can jam the face, and delay that by over 100 K.", "rev-vdW-DF2": 323.0, "r²SCAN+rVV10": 323.0, "optB88-vdW": 323.0}], "agreement": {"margin": 25.0, "all methods": {"on_each_member's_sign": {"agree": 3, "disagree": 0}, "on_each_pair's_order": {"agree": 0, "disagree": 0, "too_close_to_tell": 3}}, "r²SCAN+rVV10 against rev-vdW-DF2": {"on_each_member's_sign": {"agree": 3, "disagree": 0}, "on_each_pair's_order": {"agree": 0, "disagree": 0, "too_close_to_tell": 3}, "mean_difference": 0.0, "mean_absolute_difference_as_percent_of_the_mean_size": 0.0, "mean_absolute_difference_in_changes_between_members_as_percent_of_their_mean_size": null}, "optB88-vdW against rev-vdW-DF2": {"on_each_member's_sign": {"agree": 3, "disagree": 0}, "on_each_pair's_order": {"agree": 0, "disagree": 0, "too_close_to_tell": 3}, "mean_difference": 0.0, "mean_absolute_difference_as_percent_of_the_mean_size": 0.0, "mean_absolute_difference_in_changes_between_members_as_percent_of_their_mean_size": null}}}, {"quantity": "the lowest temperature at which the precursor by itself goes on depositing if its carbon can also become graphite with no barrier, in K", "methods_and_checks": ["Our own mean-field simulations of thermal ALD on one face of the film, every 25 °C from 50 to 650 °C, with rate constants from plane-wave DFT: rev-vdW-DF2's structures and vibrations, and each functional's single points. Doses are 10 Pa of the precursor for 2 s and 100 Pa of each co-reactant for 10 s. optB88-vdW is close kin to rev-vdW-DF2, and RPBE has no dispersion, which can give a molecule a false barrier to landing. The model has only the film's own surface and buries free carbon only where a quantity says so, so it can miss the decomposition that ends a real window. It assumes that by-products never return, so that an uphill cycle can run, that a dose of Si or B limits itself, and that just one layer of a compound film can react in a cycle, and mixes freely. It also assumes that H and a co-reactant's own species don't crowd the precursor's, though in DFT's layers they do. Many windows rest on that, so a note gives rev-vdW-DF2's value with shared crowding where it differs. Each cycle has its own list of steps, whose choice can change a carbon-bearing precursor's growth hundreds of times, and decide whether there is any. A full layer can jam, since a step's products need their whole size in it, which can give a false lack of growth. Growth can be very sensitive to those sizes: making one residue 7% smaller cut one cycle's a hundredfold, and giving fragments that differ only in H their own sizes, in place of one, moved some onsets by over 200 K, in several functionals alike. Growth counts as the film's where it's near its composition, the precursor doesn't go on depositing with its residues, and no one foreign solid stays favoured, with over one atom a nm² of its foreign elements on the face, through all the doses (in unlimited growth, the precursor's) of the last cycle, or of most of the last ones where they swing. One usually is after some dose, so a real film may be impure. Growth doesn't count as self-limited where a longer dose of the precursor, or of a co-reactant with Al or Zn, was found to raise the deposit steeply, to several layers. All four functionals put every checked deposition from a halide, a carbonyl or RuO4 too far uphill, by about half of its enthalpy's mean size, so a lack of growth, or etching, may be false even where they agree. This model missed our pass mark against published processes (70% of each outcome right, and temperatures within 50 K, better than guessing their median and 75% in order). So did an earlier version, whose cases guided its changes. It ran at its own doses, on flat faces, and is fitted to no case, but wasn't built blind to any. Growth counted, self-limited or not, at any temperature that the paper tried, unless one foreign solid stayed favoured. The figures are rev-vdW-DF2's. Its new cases are too few for a pass. Of 6 processes that grew the metal, it grew it in 3, but all of those are just old cases with one more dose. In 6 that grew an oxide or a nitride, it grew no metal, but nothing else either. For 7 precursors, its temperatures of decomposition were a mean 219 K from the published ones (42% of the absolute temperature; +162 K with its sign), or 120 K (23%; +40 K) if their carbon can become graphite, against 85 K for guessing their median. Many of the published ones are only upper bounds, and one is disputed. On the old cases, which are no test of the changes, it grew the metal in 19 of the 24 that did (RPBE in 4, and rev-vdW-DF2 in 2 if every adsorbate crowds every other), and wrongly in 3 of the 11 that didn't. It was off by 78 K (16%; +58 K) in 18 lowest reported temperatures of growth, against 47 K for guessing, and by 267 K (50%; +255 K) in 8 of decomposition, or 126 K (24%; +37 K) with graphite, against 86 K. Temperatures outside 50 to 650 °C count as those ends, and without graphite 9 of the 15 precursors didn't decompose below 650 °C. Most of the processes that grew the metal burn the ligands of Ru, Rh or Ir, and none confirms the model's growth from a chloride, or of a silicide or an aluminide. The model also missed our pass mark on published processes for Co, Cu, Ni, Pt, W and four nitrides, with no silicide or aluminide among them. They were listed beforehand, but the model was then changed after runs on closely related cycles, and a few weren't calculated. In rev-vdW-DF2 it grew the metal in 13 of 15 that did (7 if every adsorbate crowds every other, and 4 in RPBE), though two of those were only a Cu precursor's own decomposition. The count stayed at 13 until more of nitrogen's steps were added, which made it 14, but that came after these results had been seen, so the gain is no test. It grew the metal in just 2 of 12 more that had been set aside as poorer tests. It grew a conducting nitride in 2 of 10 that did, and only from 450 °C. Of 28 that gave an oxide, another nitride or nothing, it wrongly grew the conductor in 11 (4 with that crowding), and nothing in 14. With O₂ or O₃ as the only co-reactant, all 12 processes of Co, Cu, Ni and W really gave oxides, but it gave the metal in 7. It was off by a mean 122 K (23% of the absolute temperature; +89 K with its sign) in 11 lowest reported temperatures of growth, most of all on the nitrides, against 79 K for guessing their median. In 11 temperatures of decomposition, many only bounds and none on Cu or Ni, it was off by 264 K (51%; +264 K), or 135 K (26%; +84 K) with graphite, against 66 K. Those figures count as 650 °C the 2 that didn't grow below that, and the 7 that didn't decompose (1 with graphite)."], "members": [{"member": "Ir(100)", "note": "No temperature can be given in RPBE. With shared crowding, 498 K. The precursor's carbon has no sink in the model's main runs, so any that stays shuts the face, and limits the growth by assumption. A lack of deposition by the precursor alone, or a window's upper end, is therefore no sign that it's stable. In the other limit, if its carbon can also become graphite with no barrier, which may be too easy, the precursor alone first goes on depositing at 250 °C in rev-vdW-DF2. Only bare C atoms and chains become graphite, so any other fragments can jam the face, and delay that by over 100 K. Near or below the simulated amounts of C*, DFT's layers rebuild the face or react, so their saturation is unsure, and a real face may go on reacting.", "rev-vdW-DF2": 523.0, "r²SCAN+rVV10": 548.0, "optB88-vdW": 523.0}, {"member": "Ir(111)", "note": "No temperature can be given in RPBE. The precursor's carbon has no sink in the model's main runs, so any that stays shuts the face, and limits the growth by assumption. A lack of deposition by the precursor alone, or a window's upper end, is therefore no sign that it's stable. In the other limit, if its carbon can also become graphite with no barrier, which may be too easy, the precursor alone first goes on depositing at 225 °C in rev-vdW-DF2. Only bare C atoms and chains become graphite, so any other fragments can jam the face, and delay that by over 100 K.", "rev-vdW-DF2": 498.0, "r²SCAN+rVV10": 548.0, "optB88-vdW": 498.0}, {"member": "Ir(211)", "note": "No temperature can be given in RPBE. In the model all sites are alike, and each fragment and top has the best place that was found, so on this face every site can act as the step's edge, and the terraces have no paths of their own. The precursor's carbon has no sink in the model's main runs, so any that stays shuts the face, and limits the growth by assumption. A lack of deposition by the precursor alone, or a window's upper end, is therefore no sign that it's stable. In the other limit, if its carbon can also become graphite with no barrier, which may be too easy, the precursor alone first goes on depositing at 250 °C in rev-vdW-DF2. Only bare C atoms and chains become graphite, so any other fragments can jam the face, and delay that by over 100 K.", "rev-vdW-DF2": 523.0, "r²SCAN+rVV10": 548.0, "optB88-vdW": 498.0}], "agreement": {"margin": 25.0, "all methods": {"on_each_member's_sign": {"agree": 3, "disagree": 0}, "on_each_pair's_order": {"agree": 0, "disagree": 0, "too_close_to_tell": 3}}, "r²SCAN+rVV10 against rev-vdW-DF2": {"on_each_member's_sign": {"agree": 3, "disagree": 0}, "on_each_pair's_order": {"agree": 0, "disagree": 0, "too_close_to_tell": 3}, "mean_difference": 33.3, "mean_absolute_difference_as_percent_of_the_mean_size": 6.5, "mean_absolute_difference_in_changes_between_members_as_percent_of_their_mean_size": null}, "optB88-vdW against rev-vdW-DF2": {"on_each_member's_sign": {"agree": 3, "disagree": 0}, "on_each_pair's_order": {"agree": 0, "disagree": 0, "too_close_to_tell": 3}, "mean_difference": -8.33, "mean_absolute_difference_as_percent_of_the_mean_size": 1.6, "mean_absolute_difference_in_changes_between_members_as_percent_of_their_mean_size": null}}}, {"quantity": "the width of the film's window of self-limited growth up to 400 °C, in K (25 for each temperature in it)", "methods_and_checks": ["Our own mean-field simulations of thermal ALD on one face of the film, every 25 °C from 50 to 650 °C, with rate constants from plane-wave DFT: rev-vdW-DF2's structures and vibrations, and each functional's single points. Doses are 10 Pa of the precursor for 2 s and 100 Pa of each co-reactant for 10 s. optB88-vdW is close kin to rev-vdW-DF2, and RPBE has no dispersion, which can give a molecule a false barrier to landing. The model has only the film's own surface and buries free carbon only where a quantity says so, so it can miss the decomposition that ends a real window. It assumes that by-products never return, so that an uphill cycle can run, that a dose of Si or B limits itself, and that just one layer of a compound film can react in a cycle, and mixes freely. It also assumes that H and a co-reactant's own species don't crowd the precursor's, though in DFT's layers they do. Many windows rest on that, so a note gives rev-vdW-DF2's value with shared crowding where it differs. Each cycle has its own list of steps, whose choice can change a carbon-bearing precursor's growth hundreds of times, and decide whether there is any. A full layer can jam, since a step's products need their whole size in it, which can give a false lack of growth. Growth can be very sensitive to those sizes: making one residue 7% smaller cut one cycle's a hundredfold, and giving fragments that differ only in H their own sizes, in place of one, moved some onsets by over 200 K, in several functionals alike. Growth counts as the film's where it's near its composition, the precursor doesn't go on depositing with its residues, and no one foreign solid stays favoured, with over one atom a nm² of its foreign elements on the face, through all the doses (in unlimited growth, the precursor's) of the last cycle, or of most of the last ones where they swing. One usually is after some dose, so a real film may be impure. Growth doesn't count as self-limited where a longer dose of the precursor, or of a co-reactant with Al or Zn, was found to raise the deposit steeply, to several layers. All four functionals put every checked deposition from a halide, a carbonyl or RuO4 too far uphill, by about half of its enthalpy's mean size, so a lack of growth, or etching, may be false even where they agree. This model missed our pass mark against published processes (70% of each outcome right, and temperatures within 50 K, better than guessing their median and 75% in order). So did an earlier version, whose cases guided its changes. It ran at its own doses, on flat faces, and is fitted to no case, but wasn't built blind to any. Growth counted, self-limited or not, at any temperature that the paper tried, unless one foreign solid stayed favoured. The figures are rev-vdW-DF2's. Its new cases are too few for a pass. Of 6 processes that grew the metal, it grew it in 3, but all of those are just old cases with one more dose. In 6 that grew an oxide or a nitride, it grew no metal, but nothing else either. For 7 precursors, its temperatures of decomposition were a mean 219 K from the published ones (42% of the absolute temperature; +162 K with its sign), or 120 K (23%; +40 K) if their carbon can become graphite, against 85 K for guessing their median. Many of the published ones are only upper bounds, and one is disputed. On the old cases, which are no test of the changes, it grew the metal in 19 of the 24 that did (RPBE in 4, and rev-vdW-DF2 in 2 if every adsorbate crowds every other), and wrongly in 3 of the 11 that didn't. It was off by 78 K (16%; +58 K) in 18 lowest reported temperatures of growth, against 47 K for guessing, and by 267 K (50%; +255 K) in 8 of decomposition, or 126 K (24%; +37 K) with graphite, against 86 K. Temperatures outside 50 to 650 °C count as those ends, and without graphite 9 of the 15 precursors didn't decompose below 650 °C. Most of the processes that grew the metal burn the ligands of Ru, Rh or Ir, and none confirms the model's growth from a chloride, or of a silicide or an aluminide. The model also missed our pass mark on published processes for Co, Cu, Ni, Pt, W and four nitrides, with no silicide or aluminide among them. They were listed beforehand, but the model was then changed after runs on closely related cycles, and a few weren't calculated. In rev-vdW-DF2 it grew the metal in 13 of 15 that did (7 if every adsorbate crowds every other, and 4 in RPBE), though two of those were only a Cu precursor's own decomposition. The count stayed at 13 until more of nitrogen's steps were added, which made it 14, but that came after these results had been seen, so the gain is no test. It grew the metal in just 2 of 12 more that had been set aside as poorer tests. It grew a conducting nitride in 2 of 10 that did, and only from 450 °C. Of 28 that gave an oxide, another nitride or nothing, it wrongly grew the conductor in 11 (4 with that crowding), and nothing in 14. With O₂ or O₃ as the only co-reactant, all 12 processes of Co, Cu, Ni and W really gave oxides, but it gave the metal in 7. It was off by a mean 122 K (23% of the absolute temperature; +89 K with its sign) in 11 lowest reported temperatures of growth, most of all on the nitrides, against 79 K for guessing their median. In 11 temperatures of decomposition, many only bounds and none on Cu or Ni, it was off by 264 K (51%; +264 K), or 135 K (26%; +84 K) with graphite, against 66 K. Those figures count as 650 °C the 2 that didn't grow below that, and the 7 that didn't decompose (1 with graphite)."], "members": [{"member": "Ir(100)", "note": "With shared crowding, 50 K. The precursor's own deposition leaves 100 K of rev-vdW-DF2's window if its carbon can also become graphite with no barrier. At 275 °C rev-vdW-DF2 favours solid C after Ir(acac)3, by 0.30 eV an atom. The model keeps such atoms on top, for another dose to remove, so a real film may be less pure, or that solid. The precursor's carbon has no sink in the model's main runs, so any that stays shuts the face, and limits the growth by assumption. A lack of deposition by the precursor alone, or a window's upper end, is therefore no sign that it's stable. In the other limit, if its carbon can also become graphite with no barrier, which may be too easy, the precursor alone first goes on depositing at 250 °C in rev-vdW-DF2. Only bare C atoms and chains become graphite, so any other fragments can jam the face, and delay that by over 100 K. Near or below the simulated amounts of C*, DFT's layers rebuild the face or react, so their saturation is unsure, and a real face may go on reacting.", "rev-vdW-DF2": 275.0, "r²SCAN+rVV10": 275.0, "optB88-vdW": 275.0, "RPBE": 0.0}, {"member": "Ir(111)", "note": "With shared crowding, 150 K. The precursor's own deposition leaves 25 K of rev-vdW-DF2's window if its carbon can also become graphite with no barrier. At 325 °C rev-vdW-DF2 favours solid C after Ir(acac)3, by 0.85 eV an atom. The model keeps such atoms on top, for another dose to remove, so a real film may be less pure, or that solid. The precursor's carbon has no sink in the model's main runs, so any that stays shuts the face, and limits the growth by assumption. A lack of deposition by the precursor alone, or a window's upper end, is therefore no sign that it's stable. In the other limit, if its carbon can also become graphite with no barrier, which may be too easy, the precursor alone first goes on depositing at 225 °C in rev-vdW-DF2. Only bare C atoms and chains become graphite, so any other fragments can jam the face, and delay that by over 100 K.", "rev-vdW-DF2": 200.0, "r²SCAN+rVV10": 200.0, "optB88-vdW": 200.0, "RPBE": 0.0}, {"member": "Ir(211)", "note": "With shared crowding, 25 K. The precursor's own deposition leaves 25 K of rev-vdW-DF2's window if its carbon can also become graphite with no barrier. At 325 °C rev-vdW-DF2 favours solid C after Ir(acac)3, by 0.64 eV an atom. The model keeps such atoms on top, for another dose to remove, so a real film may be less pure, or that solid. In the model all sites are alike, and each fragment and top has the best place that was found, so on this face every site can act as the step's edge, and the terraces have no paths of their own. The precursor's carbon has no sink in the model's main runs, so any that stays shuts the face, and limits the growth by assumption. A lack of deposition by the precursor alone, or a window's upper end, is therefore no sign that it's stable. In the other limit, if its carbon can also become graphite with no barrier, which may be too easy, the precursor alone first goes on depositing at 250 °C in rev-vdW-DF2. Only bare C atoms and chains become graphite, so any other fragments can jam the face, and delay that by over 100 K.", "rev-vdW-DF2": 200.0, "r²SCAN+rVV10": 175.0, "optB88-vdW": 200.0, "RPBE": 0.0}], "agreement": {"margin": 25.0, "all methods but RPBE": {"on_each_member's_sign": {"agree": 3, "disagree": 0}, "on_each_pair's_order": {"agree": 2, "disagree": 0, "too_close_to_tell": 1}}, "all methods": {"on_each_member's_sign": {"agree": 0, "disagree": 0, "too_close_to_tell": 3}, "on_each_pair's_order": {"agree": 0, "disagree": 0, "too_close_to_tell": 3}}, "r²SCAN+rVV10 against rev-vdW-DF2": {"on_each_member's_sign": {"agree": 3, "disagree": 0}, "on_each_pair's_order": {"agree": 2, "disagree": 0, "too_close_to_tell": 1}, "mean_difference": -8.33, "mean_absolute_difference_as_percent_of_the_mean_size": 3.7, "mean_absolute_difference_in_changes_between_members_as_percent_of_their_mean_size": 33.3}, "optB88-vdW against rev-vdW-DF2": {"on_each_member's_sign": {"agree": 3, "disagree": 0}, "on_each_pair's_order": {"agree": 2, "disagree": 0, "too_close_to_tell": 1}, "mean_difference": 0.0, "mean_absolute_difference_as_percent_of_the_mean_size": 0.0, "mean_absolute_difference_in_changes_between_members_as_percent_of_their_mean_size": 0.0}, "RPBE against rev-vdW-DF2": {"on_each_member's_sign": {"agree": 0, "disagree": 0, "too_close_to_tell": 3}, "on_each_pair's_order": {"agree": 0, "disagree": 0, "too_close_to_tell": 3}, "mean_difference": -225.0, "mean_absolute_difference_as_percent_of_the_mean_size": 100.0, "mean_absolute_difference_in_changes_between_members_as_percent_of_their_mean_size": 100.0}}}]}